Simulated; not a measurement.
{"formula": "Ti5WMn6", "space_group": "Cmmm", "property": "plasma frequency and Fermi velocity", "method": {"name": "r²SCAN", "program": "The DFT code and BoltzTraP2 26.3.1", "known_error": "In our tests on 28 metals, its plasma frequencies missed the measured ones by 13% in the median and were mostly too high, most of all in the magnets Fe and FeSn, at 1.7 and 2.6 times the measured."}, "notes": ["BoltzTraP2 interpolated the bands from 10958 irreducible k-points. The sums over the Fermi surface are at 300 K, without spin–orbit coupling. The plasma frequency is Drude's, unscreened. All electrons are taken to have one mean free path λ, which isn't calculated. Correlations that make electrons heavier are left out.", "These are the figures of the magnetic order that is given, and can change much with that order.", "The remaining notes are on the crystal's structure and ground state.", "r²SCAN can give a metal moments that are too large, or that the real one lacks, and can choose the wrong order."], "structure": {"cell": {"a": 4.226, "b": 12.652, "c": 5.963}, "sites": [["Ti", "2a", 0, 0, 0], ["Ti", "4i", 0, 0.3332, 0], ["Ti", "4j", 0, 0.3321, 0.5], ["W", "2d", 0, 0, 0.5], ["Mn", "4l", 0, 0.5, 0.2547], ["Mn", "8n", 0, 0.1647, 0.252]], "relaxed_in": "r²SCAN", "starting_structure": "a guess, made by putting other elements into another crystal's structure, and relaxing or resizing it with learned potentials"}, "values": {"plasma_frequency_eV": 4.97, "rms_fermi_velocity_1e5_m_per_s": 4.12, "resistivity_times_mean_free_path_1e-16_ohm_m2": 9.2, "lowest_plasma_frequency_eV": 4.6, "highest_plasma_frequency_eV": 5.33, "resistivity_times_mean_free_path_along_best_axis_1e-16_ohm_m2": 8.08, "resistivity_times_mean_free_path_along_worst_axis_1e-16_ohm_m2": 10.7, "spin_polarisation_of_current_percent": -31}, "ground_state": {"method": "r²SCAN", "program": "dft", "energy_above_hull_meV_per_atom": 23, "magnetic_order": "ferrimagnetic"}, "notes_on_the_results": {"notes": ["The plasma frequency is 5.33 eV along c, 4.97 along a and 4.60 along b, with a root mean square of 4.97.", "The resistivity times λ is 8.08 × 10⁻¹⁶ Ω m² along c, 9.18 along a and 10.7 along b, with a harmonic mean of 9.20.", "The mean plasma frequency is 2.92 eV for the majority spin and 4.03 eV for the minority spin, which add in squares. In these sums the two spins have 0.09 and 0.65 states per eV and atom, with root-mean-square velocities of 6.93 and 3.56 × 10⁵ m/s. With one relaxation time, the current's spin polarisation is 31%, in favour of the minority spin."]}, "run_times": {"this_property": ["r²SCAN single point with band energies, 40 runs (12 atoms, 540 k-points, spin-polarised): from 25 s (bands at 99 k-points) to 51 s (bands at 320 k-points) on 16 vCPUs (AMD EPYC), summing to 27 min.", "BoltzTraP2, band interpolation and Boltzmann transport, 4 runs (12 atoms, 18 bands): from 9 s (228 irreducible k-points) to 23 s (1,530 irreducible k-points) on 4 vCPUs (AMD EPYC), summing to 54 s.", "BoltzTraP2, band interpolation and Boltzmann transport, 2 runs (12 atoms, 18 bands): 1.8 min (4,048 irreducible k-points) and 9.8 min (10,958 irreducible k-points) on 32 vCPUs (AMD EPYC).", "Together these used 13 vCPU-hours."]}}